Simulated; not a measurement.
{"material": "I-4 Zr₃Te(110) on P-4m2 Si₃Ge(112) [diamond structure (110)]", "family": "metals on semiconductors and insulators", "design": {"substrate": "Si3Ge", "film": "Zr3Te", "fit": 1}, "method": "One abrupt interface between two stoichiometric slabs in vacuum, at 0 K, with the film strained to the substrate. Indices are on the axes of each space group's standard setting. Each crystal was relaxed beforehand in r²SCAN+rVV10 in VASP. The learned potential PET-MAD ranked its faces and endings, and with D3 chose the arrangement, and but for magnetic metals and some other magnets set the film's thinning and inner displacements and each slab's far face, which DFT holds as they are. r²SCAN+rVV10 in our DFT code (PAW, 480 eV, dipole correction) relaxed up to 6 Å on each side of the interface, and the same atoms of each slab alone, for up to three pairs of endings. The values are those of the pair with the highest work of separation less the cost of its two cuts, which is the potential's less what the bare slabs gain in DFT. Band edges are those of the unstrained bulk crystals in HSE06, plus any spin–orbit shift from r²SCAN in VASP, lined up by the atoms' potentials in each slab's middle, and followed to the interface along any field there.", "check_against_measurements": {"summary": "The barriers were compared with published measurements on 249 pairs, whatever face was measured and with a pair's two barriers related by its measured gap, and were 0.45 eV off for electrons and 0.53 for holes (root mean square), with the largest misses on wide gaps. Their differences between two substrates under one metal beat predicting none, though for electrons only narrowly without the gaps of over 5 eV, but those between two metals on one substrate didn't: they were 0.44 eV off against 0.38, though 70% of those measured at 0.2 eV or more had the right sign. The works were compared with those of 62 pairs, mostly from liquid drops on ceramics or glass and then raised by 28% (the median by which the solid metals' calculated surface energies exceed their liquids' measured surface tensions), and were 0.76 J/m² too high on average, most of all on nitrides, SiC and diamond, and their differences were worse than predicting none (1.04 against 0.54 J/m²). The dipole is unchecked. Where two metals' barriers were calculated to differ by 0.65 eV or more, the measured difference was typically a third of that, so a ranking of metals is the calculation's, and may not hold in real contacts. The 25 electron barriers that were calculated at 0.6 eV or less, with 1.5 eV or more for holes, were 0.5 eV too low on average. About a fifth of the library was added after this comparison: most of its magnets, ordered alloys and semimetals, every crystal of over 24 atoms, and those with Pr, Nd or a noble gas. Eleven electron barriers with those metals, seven of them Cr's, were then 0.77 eV off, or 0.43 without Cr on BN, which was 2.2 eV too low. Three more were stopped unfinished.", "properties": {"electron barrier": {"bar": "missed, with an error in a change of substrate of 0.63 eV, against a bar of 0.40 and 1.31 for predicting no change", "least_change_taken_as_resolved": "0.65 eV"}, "hole barrier": {"bar": "missed, with an error in a change of substrate of 0.80 eV, against a bar of 0.40 and 1.71 for predicting no change", "least_change_taken_as_resolved": "0.8 eV"}}, "failed": {"a barrier's change between two metals on one substrate": "an error of 0.44 eV, against a bar of 0.40 and 0.38 for predicting no change", "work of separation": "an error in a change of 1.04 J/m², against a bar of 0.45 and 0.54 for predicting no change"}}, "known_limit": "Against measurements of liquid metals on crystals with a gap, this method's works of separation did worse than predicting no change. They are those of ideal, clean faces, and can be many times the measured ones, above all on diamond, SiC and nitrides.", "warnings": ["Si₃Ge is a small ordered cell, which stands for a crystal whose mixed atoms are usually disordered. Its gap and band edges may differ from a random one's by a few tenths of an eV.", "Nothing tests how far the two crystals would react in time, or whether this interface could be grown. Other faces, endings or oxygen contents can give very different values."], "caution": "Some of these results are doubtful; see the notes after them.", "substrate": {"formula": "Si3Ge", "space_group": "P-4m2", "lattice_lengths_A": [3.868, 3.868, 5.496], "face": "(112)", "cells_in_the_ending": 1, "outer_planes_before_relaxing": "Si₃Ge, Si₃Ge at 2.0 Å", "on_the_relaxed_bare_face": "each element's outermost atom lies at a depth of 0.0 Å for Ge and 0.3 Å for Si", "hse06_gap_eV": 0.82, "r2scan_rvv10_gap_without_spin_orbit_coupling_eV": 0.47, "spin_orbit_coupling_included": true, "bare_ionisation_energy_eV": 5.24, "bare_electron_affinity_eV": 4.42}, "film": {"formula": "Zr3Te", "space_group": "I-4", "lattice_lengths_A": [11.365, 11.365, 5.649], "face": "(110)", "cells_in_the_ending": 1, "outer_planes_before_relaxing": "Zr, Zr₂ at 1.3 Å, Zr₂ at 1.7 Å, Zr at 3.0 Å", "on_the_relaxed_bare_face": "each element's outermost atom lies at a depth of 0.0 Å for Zr and 3.3 Å for Te", "note": "The lattice lengths are the unstrained crystal's, and the bare levels the strained film's.", "bare_work_function_eV": 3.57}, "fit": "2 cells of Zr₃Te(110) on 2 of Si₃Ge(112), with [001] along [1-10], in 84.8 Å² and 168 atoms; the film is strained by −3.2% and −3.5% in the plane and +3.1% along its normal", "values": {"electron_barrier_eV": 0.39, "hole_barrier_eV": 0.43, "work_of_separation_J_per_m2": 4.01, "shortest_distance_across_A": 2.62, "interface_dipole_eV": -1.24}, "standard_errors": {}, "definitions": {"electron_barrier_eV": "The substrate's conduction edge less the Fermi level.", "hole_barrier_eV": "The Fermi level less the substrate's valence edge.", "work_of_separation_J_per_m2": "The energy to part the interface into two relaxed slabs, with the film still strained.", "shortest_distance_across_A": "The shortest distance between an atom of the substrate and one of the film.", "interface_dipole_eV": "How far joining raises the film's levels against the substrate's, from where a common vacuum level puts them."}, "search": ["the learned potential PET-MAD, with D3's dispersion, relaxed 96 placings of 3 pairs of endings, and has a work of separation of 4.12 J/m² for this one", "Si₃Ge ends, before relaxing and in one cell of its face, in Si₃Ge, Si₃Ge at 2.0 Å", "Zr₃Te ends, before relaxing and in one cell of its face, in Zr, Zr₂ at 1.3 Å, Zr₂ at 1.7 Å, Zr at 3.0 Å", "Si₃Ge's indices are on its ordered cell's axes, and its (112) is the (110) face of its parent diamond structure", "the far face of Si₃Ge, away from the interface, is capped with hydrogen, which the count of atoms includes"], "other_endings": ["in the same DFT with Zr₃Te ending in Zr₂, ZrTe at 0.6 Å, Te at 1.2 Å, Zr at 1.8 Å, which ranks 1.23 J/m² behind: electron barrier 0.58 eV, hole barrier 0.24 eV, dipole −1.77 eV and work of separation 2.81 J/m², with a bare work function of 3.23 eV for Zr₃Te and Zr–Si nearest across (its joined cell's furthest atom, of Si, moved 1.23 Å; less sure, for states deep in a bare slab's gap and a rearranged joined cell)"], "bonding": "shortest distance across 2.62 Å (Zr–Si, the film's atom first); contacts within 1.17 times their covalent radii and 0.7 Å of both atoms' shortest: Zr–Si 29.5 per nm² at 2.62–3.33 Å, Zr–Ge 9.4 per nm² at 2.77–2.97 Å", "structure": {"cell_A": [[5.47, 0.0, 0.0], [0.0, 15.509, 0.0], [0.0, 0.0, 53.76]], "symbols": "Si Ge Si Si Si Ge Si Si Si Ge Si Si Si Ge Si Si Si Ge Si Si Si Ge Si Si Si Ge Si Si Si Ge Si Si Si Ge Si Si Si Ge Si Si Si Ge Si Si Si Ge Si Si H H H H Si Ge Si Si Si Ge Si Si Si Ge Si Si Si Ge Si Si Si Ge Si Si Si Ge Si Si Si Ge Si Si Si Ge Si Si Si Ge Si Si Si Ge Si Si Si Ge Si Si Si Ge Si Si H H H H Te Te Zr Zr Zr Zr Zr Zr Te Te Zr Zr Zr Zr Zr Zr Te Te Zr Zr Zr Zr Zr Zr Te Te Zr Zr Zr Zr Zr Zr Te Te Zr Zr Zr Zr Zr Zr Te Te Zr Zr Zr Zr Zr Zr Te Te Zr Zr Zr Zr Zr Zr Te Te Zr Zr Zr Zr Zr Zr", "substrate_atoms": 104, "positions_from_the_learned_potential_A": [[1.41, 3.8, 8.39], [2.72, 5.78, 8.41], [2.72, 1.87, 8.43], [1.35, 7.72, 8.43], [4.11, 1.85, 10.31], [0.01, 3.82, 10.32], [5.47, 7.69, 10.34], [4.1, 5.77, 10.35], [1.37, 7.66, 12.25], [2.73, 1.87, 12.26], [2.74, 5.75, 12.27], [1.37, 3.84, 12.29], [4.1, 5.72, 14.18], [0.0, 7.68, 14.2], [0.0, 3.8, 14.2], [4.1, 1.89, 14.22], [1.37, 3.79, 16.12], [2.74, 5.75, 16.14], [2.74, 1.88, 16.14], [1.37, 7.71, 16.16], [4.1, 1.86, 18.06], [0.0, 3.82, 18.08], [0.0, 7.7, 18.08], [4.1, 5.78, 18.1], [1.37, 7.69, 20.0], [2.74, 1.89, 20.02], [2.74, 5.77, 20.02], [1.37, 3.85, 20.04], [4.1, 5.76, 21.94], [0.0, 7.72, 21.96], [0.0, 3.84, 21.96], [4.1, 1.92, 21.97], [1.37, 3.83, 23.87], [2.74, 5.79, 23.89], [2.74, 1.91, 23.89], [1.37, 7.75, 23.91], [4.14, 1.89, 25.78], [5.47, 3.87, 25.81], [5.43, 7.7, 25.8], [4.08, 5.81, 25.84], [1.21, 7.72, 27.77], [2.78, 1.9, 27.72], [2.74, 5.86, 27.75], [1.46, 3.88, 27.7], [4.29, 5.95, 29.6], [0.26, 0.39, 29.9], [0.02, 3.83, 29.48], [3.88, 2.13, 29.82], [0.53, 3.8, 7.18], [3.62, 5.8, 7.17], [3.58, 1.84, 7.2], [0.48, 7.72, 7.21], [1.41, 11.55, 8.39], [2.72, 13.53, 8.41], [2.72, 9.62, 8.43], [1.35, 15.47, 8.43], [4.11, 9.61, 10.31], [0.01, 11.57, 10.32], [5.47, 15.44, 10.34], [4.1, 13.53, 10.35], [1.37, 15.42, 12.25], [2.73, 9.63, 12.26], [2.74, 13.5, 12.27], [1.37, 11.59, 12.29], [4.1, 13.48, 14.18], [0.0, 15.44, 14.2], [0.0, 11.56, 14.2], [4.1, 9.64, 14.22], [1.37, 11.55, 16.12], [2.74, 13.51, 16.14], [2.74, 9.63, 16.14], [1.37, 15.46, 16.16], [4.1, 9.62, 18.06], [0.0, 11.58, 18.08], [5.47, 15.45, 18.08], [4.1, 13.54, 18.1], [1.37, 15.44, 20.0], [2.74, 9.65, 20.02], [2.74, 13.52, 20.02], [1.37, 11.61, 20.04], [4.1, 13.51, 21.94], [0.0, 15.47, 21.96], [0.0, 11.6, 21.96], [4.1, 9.68, 21.97], [1.37, 11.58, 23.87], [2.74, 13.54, 23.89], [2.74, 9.67, 23.89], [1.37, 15.5, 23.91], [4.12, 9.62, 25.83], [0.01, 11.59, 25.83], [0.0, 15.48, 25.84], [4.11, 13.57, 25.88], [1.34, 15.5, 27.77], [2.73, 9.56, 27.77], [2.81, 13.58, 27.9], [1.48, 11.6, 27.71], [1.33, 13.54, 29.86], [0.19, 8.41, 29.9], [0.07, 11.54, 29.52], [3.09, 8.55, 29.97], [0.53, 11.55, 7.18], [3.62, 13.56, 7.17], [3.58, 9.59, 7.2], [0.48, 15.48, 7.21], [2.66, 0.3, 46.59], [3.06, 11.36, 46.05], [5.39, 0.68, 45.57], [0.29, 10.67, 45.21], [1.68, 13.59, 44.89], [4.27, 13.04, 43.59], [3.03, 0.42, 43.5], [2.82, 10.41, 43.16], [0.33, 15.3, 42.86], [0.08, 10.78, 42.31], [1.78, 13.14, 41.71], [1.63, 0.92, 40.51], [4.16, 14.77, 40.41], [4.16, 11.87, 40.04], [1.63, 10.22, 39.95], [1.79, 13.51, 38.74], [0.08, 0.34, 38.13], [0.33, 11.38, 37.56], [2.82, 0.76, 37.37], [3.05, 10.72, 37.01], [4.22, 13.61, 36.87], [1.52, 13.05, 35.34], [0.32, 0.46, 35.18], [0.15, 10.4, 34.79], [3.08, 15.3, 34.68], [2.9, 10.78, 34.08], [4.51, 13.19, 33.45], [4.28, 0.88, 32.23], [1.51, 14.87, 32.25], [1.44, 11.91, 31.97], [4.39, 10.32, 31.59], [4.06, 13.56, 30.47], [5.39, 8.06, 46.59], [0.32, 3.61, 46.05], [2.65, 8.43, 45.57], [3.02, 2.92, 45.21], [4.41, 5.84, 44.89], [1.54, 5.29, 43.59], [0.3, 8.18, 43.5], [0.08, 2.66, 43.16], [3.06, 7.55, 42.86], [2.81, 3.03, 42.31], [4.52, 5.38, 41.71], [4.37, 8.67, 40.51], [1.42, 7.02, 40.41], [1.43, 4.11, 40.04], [4.37, 2.47, 39.95], [4.52, 5.75, 38.74], [2.82, 8.09, 38.13], [3.07, 3.62, 37.56], [0.09, 8.52, 37.37], [0.31, 2.97, 37.01], [1.49, 5.86, 36.87], [4.23, 5.3, 35.29], [3.04, 8.15, 35.21], [2.78, 2.66, 34.75], [0.33, 7.54, 34.62], [0.05, 3.05, 33.98], [1.76, 5.43, 33.38], [1.64, 8.69, 32.23], [4.27, 7.1, 32.11], [4.1, 4.18, 31.76], [1.54, 2.54, 31.51], [1.59, 5.93, 30.36]], "relaxed_positions_A": [[1.41, 3.8, 8.39], [2.72, 5.78, 8.41], [2.72, 1.87, 8.43], [1.35, 7.72, 8.43], [4.11, 1.85, 10.31], [0.01, 3.82, 10.32], [5.47, 7.69, 10.34], [4.1, 5.77, 10.35], [1.37, 7.66, 12.25], [2.73, 1.87, 12.26], [2.74, 5.75, 12.27], [1.37, 3.84, 12.29], [4.1, 5.72, 14.18], [0.0, 7.68, 14.2], [0.0, 3.8, 14.2], [4.1, 1.89, 14.22], [1.37, 3.79, 16.12], [2.74, 5.75, 16.14], [2.74, 1.88, 16.14], [1.37, 7.71, 16.16], [4.1, 1.86, 18.06], [0.0, 3.82, 18.08], [0.0, 7.7, 18.08], [4.1, 5.78, 18.1], [1.37, 7.69, 20.0], [2.74, 1.89, 20.02], [2.74, 5.77, 20.02], [1.37, 3.85, 20.04], [4.1, 5.76, 21.94], [0.0, 7.72, 21.96], [0.0, 3.84, 21.96], [4.1, 1.92, 21.97], [1.37, 3.83, 23.87], [2.74, 5.79, 23.89], [2.74, 1.91, 23.89], [1.37, 7.75, 23.91], [4.14, 1.9, 25.78], [5.47, 3.88, 25.8], [5.43, 7.69, 25.8], [4.07, 5.81, 25.83], [1.22, 7.72, 27.75], [2.77, 1.9, 27.7], [2.76, 5.84, 27.79], [1.43, 3.87, 27.7], [4.28, 5.89, 29.67], [0.35, 0.47, 29.94], [0.08, 3.65, 29.56], [3.78, 2.12, 29.84], [0.53, 3.8, 7.18], [3.62, 5.8, 7.17], [3.58, 1.84, 7.2], [0.48, 7.72, 7.21], [1.41, 11.55, 8.39], [2.72, 13.53, 8.41], [2.72, 9.62, 8.43], [1.35, 15.47, 8.43], [4.11, 9.61, 10.31], [0.01, 11.57, 10.32], [5.47, 15.44, 10.34], [4.1, 13.53, 10.35], [1.37, 15.42, 12.25], [2.73, 9.63, 12.26], [2.74, 13.5, 12.27], [1.37, 11.59, 12.29], [4.1, 13.48, 14.18], [0.0, 15.44, 14.2], [0.0, 11.56, 14.2], [4.1, 9.64, 14.22], [1.37, 11.55, 16.12], [2.74, 13.51, 16.14], [2.74, 9.63, 16.14], [1.37, 15.46, 16.16], [4.1, 9.62, 18.06], [0.0, 11.58, 18.08], [5.47, 15.45, 18.08], [4.1, 13.54, 18.1], [1.37, 15.44, 20.0], [2.74, 9.65, 20.02], [2.74, 13.52, 20.02], [1.37, 11.61, 20.04], [4.1, 13.51, 21.94], [0.0, 15.47, 21.96], [0.0, 11.6, 21.96], [4.1, 9.68, 21.97], [1.37, 11.58, 23.87], [2.74, 13.54, 23.89], [2.74, 9.67, 23.89], [1.37, 15.5, 23.91], [4.13, 9.63, 25.83], [0.02, 11.6, 25.85], [-0.01, 15.48, 25.83], [4.09, 13.57, 25.89], [1.33, 15.5, 27.75], [2.75, 9.54, 27.78], [2.79, 13.58, 27.93], [1.48, 11.58, 27.74], [1.34, 13.57, 30.04], [0.21, 8.34, 29.92], [0.07, 11.64, 29.56], [3.12, 8.55, 29.98], [0.53, 11.55, 7.18], [3.62, 13.56, 7.17], [3.58, 9.59, 7.2], [0.48, 15.48, 7.21], [2.67, 0.28, 46.66], [3.07, 11.34, 46.12], [5.4, 0.66, 45.64], [0.3, 10.65, 45.28], [1.69, 13.58, 44.96], [4.29, 13.03, 43.66], [3.05, 0.4, 43.57], [2.83, 10.4, 43.23], [0.34, 15.28, 42.93], [0.09, 10.76, 42.37], [1.8, 13.12, 41.77], [1.65, 0.9, 40.58], [4.17, 14.76, 40.48], [4.18, 11.85, 40.11], [1.65, 10.2, 40.02], [1.8, 13.49, 38.81], [0.1, 0.32, 38.2], [0.34, 11.36, 37.63], [2.84, 0.74, 37.44], [3.06, 10.7, 37.08], [4.24, 13.59, 36.94], [1.55, 13.09, 35.4], [0.35, 0.46, 35.27], [0.19, 10.44, 34.86], [3.11, 15.33, 34.72], [2.93, 10.78, 34.14], [4.54, 13.2, 33.49], [4.31, 0.92, 32.28], [1.48, 14.94, 32.33], [1.46, 11.88, 32.04], [4.41, 10.32, 31.63], [4.06, 13.65, 30.5], [5.41, 8.04, 46.66], [0.34, 3.59, 46.12], [2.67, 8.42, 45.64], [3.04, 2.9, 45.28], [4.43, 5.82, 44.96], [1.55, 5.27, 43.66], [0.31, 8.16, 43.57], [0.1, 2.64, 43.23], [3.08, 7.53, 42.93], [2.83, 3.01, 42.37], [4.53, 5.36, 41.77], [4.38, 8.65, 40.58], [1.44, 7.0, 40.48], [1.44, 4.09, 40.11], [4.38, 2.45, 40.02], [4.54, 5.73, 38.81], [2.83, 8.07, 38.2], [3.08, 3.61, 37.63], [0.1, 8.5, 37.44], [0.32, 2.95, 37.08], [1.5, 5.84, 36.94], [4.25, 5.34, 35.34], [3.05, 8.14, 35.28], [2.79, 2.69, 34.82], [0.34, 7.59, 34.65], [0.06, 3.07, 34.07], [1.78, 5.45, 33.44], [1.68, 8.7, 32.25], [4.3, 7.12, 32.14], [4.16, 4.18, 31.83], [1.6, 2.53, 31.67], [1.57, 5.84, 30.38]], "largest_force_eV_per_A": 0.038}, "notes_on_the_results": {"warnings": ["Alone, the slab of Si₃Ge has states deep in its gap, as a face that isn't fully reconstructed does. Its bare levels, the dipole and the work may therefore be far from a real surface's, and so may the line-up where the crystals hardly bond.", "The joined cell has rearranged, moving an atom of Si in Si₃Ge by 2.8 Å, and another search could end elsewhere."]}, "run_times": ["structure search with the learned potential PET-MAD and D3 (168 atoms): 528 s on 16 vCPUs (AMD EPYC).", "r²SCAN+rVV10 potentials and edges of a bulk crystal in our DFT code (4 atoms): 4 s on 16 vCPUs (AMD EPYC).", "HSE06 band edges of a bulk crystal in our DFT code (4 atoms): 7 s on 16 vCPUs (AMD EPYC).", "r²SCAN+rVV10 relaxation of a slab in our DFT code, 5 runs (64 to 168 atoms): 188 to 793 s each on 16 vCPUs (AMD EPYC, Intel Xeon).", "r²SCAN+rVV10 single point of a slab in our DFT code, 5 runs (64 to 168 atoms): 58 to 329 s each on 16 vCPUs (AMD EPYC, Intel Xeon)."]}